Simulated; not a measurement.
{"reaction": "Hf(N(CH3)2)4 + CH3 → Hf(CH3NCH2)(N(CH3)2)3 + CH4", "what": "Abstraction in the gas: CH3 takes H from C.", "about": "One reaction of two uncharged molecules in the gas. The first is a precursor for atomic layer or chemical vapour deposition, a fragment of one or the product of its earlier exchanges, and the other a co-reactant, etchant, by-product or radical that it may meet. Such reactions run where doses overlap, and are only analogues of those on a surface. The reaction was listed by rule, so the same pair may react faster in another way, and its molecules may never have been made. Each is taken as a monomer, though some, such as BH3 and many of Al's, dimerise. Formulas show which atoms are joined, and no multiple bonds.", "method": {"program": "PySCF 2.15.1, in Gaussian basis sets with density fitting. Elements beyond Kr have scalar-relativistic core potentials, and lighter ones no relativity.", "search": "The learned potential OrbMol-v2 searched each molecule's shapes, conformers and spins. It sought the path from random guesses with the bonds half made, and by drawing the free molecules together, and followed each saddle down on both sides. Isomers of one complex are taken to interconvert freely.", "structures": "The lowest few forms of each molecule and the lowest path's saddles were relaxed in ωB97X-D3(BJ), in def2-TZVP with def2-SVP on C and H. So were that path's intermediates, and the reactants' complex and the deepest one where the potential binds them by over 34 kJ/mol, in one whole spin. That functional also gave the harmonic vibrations (by finite differences), the dipoles, the Mayer bond orders and the Hirshfeld charges, whose free atoms are spherical, spin-restricted Hartree–Fock ones.", "energies": "Single points on those structures in def2-TZVPD, with no counterpoise correction. ωB97M-V is the main method, and each molecule has the spin that is lowest in it. Open shells are unrestricted, and so is a singlet saddle, pair's complex or molecule with a partly filled d shell, where ωB97X-D3(BJ) finds that lower. Those states were tested for stability only in that functional, from which the others start. The d⁰ molecules of Cr, Ru and Os were tested too, unless a doubt says otherwise, but are taken as open shells only where all four functionals prefer that by 8 kJ/mol or more, since exact exchange favours it. Other singlet molecules are restricted and untested. r²SCAN has no exact exchange, and usually puts barriers too low. Spin–orbit coupling is left out, but for the levels of free O, OH and halogen atoms, which are from separate first-order PBE0 runs in our DFT code.", "thermal_terms": "Ideal gases at 1 bar, of rigid rotors with unscaled harmonic vibrations, each in one conformer. The entropy of modes under about 100 cm⁻¹ is damped by Grimme's formula. All the methods share these terms.", "rates": "Transition-state theory from the free reactants over each saddle, with Eckart's tunnelling. That is in series with their meeting, as hard spheres 5 Å across, and with the products' parting, by detailed balance with such a meeting (or for a single product, with its falling apart at kT/h). They're forward rates, in the limit of high pressure, with any complex in a steady state. An error of 10 kJ/mol changes one eightfold at 300 °C. The shared entropies' error can be tenfold too, and isn't in the spread."}, "known_errors": ["Against measurements on small molecules, ωB97M-V missed three of our five marks. Its reaction enthalpies are off by 7 kJ/mol on average (8%) in 27 cases with no transition metal, which passed, and by 20 (24%) in 14 with one, which missed. Its 16 rates of abstraction are off threefold on average, which passed. Its 12 other rates are off twentyfold, and their changes between like cases by 106%, which missed. The worst are its only two of transition metals: Ti(NMe2)4 with NH3 is ten million times too slow, for no known reason, and Fe(CO)4 with H2, which changes spin, 20,000 times too fast. Its 20 activation energies are off by 7 kJ/mol (42%), which missed. In that order CCSD(T), which lacks that Ti case, is off by 6%, 16%, elevenfold, eightfold and 21%. Four more cases have no calculated rate. Nearly all the rates are of silanes and germanes, and none is of Mo, W, Ru, Rh or Ir, nor of an exchange between centres, a silylation, an addition to an oxo or a transfer of O.", "In 47 random cases with a rate, most of them small, a separate search from other random starts gave one over ten times higher in 1 (2%), by 300,000 times, and over ten times lower in 2.", "DFT refines only the potential's lowest saddle for a stage, unless that fails. "], "molecules": {"Hf(N(CH3)2)4": {"spin": "singlet", "reacting_bonds": ["C–H 1.10 Å, order 0.95"], "charges_e": ["Hf +0.70", "C -0.07"], "dipole_D": 0.01, "symmetry_number": 2}, "CH3": {"spin": "doublet", "dipole_D": 0.0, "symmetry_number": 6}, "Hf(CH3NCH2)(N(CH3)2)3": {"spin": "doublet", "charges_e": ["Hf +0.71"], "dipole_D": 1.38, "symmetry_number": 1}, "CH4": {"spin": "singlet", "reacting_bonds": ["C–H 1.10 Å, order 1.00"], "dipole_D": 0.0, "symmetry_number": 12}}, "reaction_enthalpy_at_298_K_kJ_mol": {"ωB97M-V": -67.3, "PW6B95-D3(BJ)": -74.3, "PBE0-D3(BJ)": -67.1, "r²SCAN-D4": -65.2, "range": "9.1 kJ/mol, 13% of their mean size", "signs": "agree"}, "of_which_zero_point_kJ_mol": 3.8, "reaction_entropy_at_298_K_J_mol_K": 7.4, "ωB97M-V_reaction_free_energy_at_1_bar_kJ_mol": {"100 °C": -70.3, "200 °C": -71.3, "300 °C": -72.3, "400 °C": -73.4}, "paths": [{"whole_spin": "doublet", "tries": 224, "path": "The lowest found. A lower one may exist.", "stages": [{"saddle_between": "the reactants' complex and the products' complex, by descents on the potential, whose saddle is like this one", "imaginary_mode_cm-1": "1462i", "enthalpy_over_the_free_reactants_at_298_K_kJ_mol": {"ωB97M-V": 32.9, "PW6B95-D3(BJ)": 20.2, "PBE0-D3(BJ)": 15.7, "r²SCAN-D4": 14.6, "range": "18.3 kJ/mol, 88% of their mean size", "signs": "agree"}, "of_which_zero_point_kJ_mol": -2.0, "entropy_at_298_K_J_mol_K": -126.9, "parting": ["C–H 1.27 Å, order 0.61"], "forming": ["C–H 1.47 Å, order 0.43"], "charge_on_the_first_reactants_atoms_e": 0.05, "spin_on_them": 0.45, "structure_Å": "Hf 0.00 0.00 0.00; C 0.72 0.89 2.98; H 0.04 0.06 3.22; H 1.69 0.69 3.48; H 0.31 1.81 3.43; N 0.88 1.01 1.54; C 1.77 2.09 1.15; H 2.80 1.94 1.54; H 1.41 3.08 1.51; H 1.84 2.15 0.05; C -1.72 2.27 -0.79; H -1.51 3.32 -1.05; H -2.89 2.06 -1.22; H -1.80 2.17 0.31; N -0.82 1.33 -1.35; C -0.60 1.50 -2.77; H 0.12 0.75 -3.14; H -1.53 1.39 -3.35; H -0.18 2.50 -3.00; C 2.87 -1.18 -0.77; H 3.19 -2.19 -0.44; H 3.20 -0.46 -0.01; H 3.41 -0.96 -1.71; N 1.44 -1.10 -0.95; C 0.93 -2.04 -1.94; H -0.17 -1.96 -2.02; H 1.15 -3.09 -1.67; H 1.35 -1.85 -2.94; C -2.89 -1.16 0.64; H -3.19 -0.25 0.09; H -3.31 -2.03 0.10; H -3.38 -1.12 1.63; N -1.45 -1.23 0.75; C -1.00 -2.41 1.46; H 0.11 -2.43 1.50; H -1.32 -3.35 0.97; H -1.37 -2.43 2.51; C -4.22 1.72 -1.75; H -4.89 1.72 -0.88; H -4.07 0.73 -2.20; H -4.44 2.51 -2.49"}], "lowest_complexes_found": [{"what": "the reactants' complex", "enthalpy_over_the_free_reactants_at_298_K_kJ_mol": {"ωB97M-V": -9.4, "PW6B95-D3(BJ)": -11.7, "PBE0-D3(BJ)": -9.1, "r²SCAN-D4": -7.8, "range": "3.9 kJ/mol, 41% of their mean size", "signs": "agree"}, "entropy_at_298_K_J_mol_K": -105.4, "parting": ["C–H 1.11 Å, order 0.93"], "forming": ["C–H 2.64 Å, order 0.03"], "charge_on_the_first_reactants_atoms_e": -0.02, "spin_on_them": 0.05}]}], "rates": {"°C": [100, 200, 300, 400], "log10_rate_constant_cm3_per_molecule_and_s": {"ωB97M-V": [-17.1, -16.2, -15.6, -15.2], "PW6B95-D3(BJ)": [-15.4, -14.9, -14.5, -14.2], "PBE0-D3(BJ)": [-14.8, -14.4, -14.1, -13.8], "r²SCAN-D4": [-14.6, -14.3, -14.0, -13.7], "range": [2.5, 1.9, 1.6, 1.5]}, "ωB97M-V_log10_chance_per_collision": [-7.8, -7.1, -6.5, -6.0], "ωB97M-V_limited_at_300_°C_by": "a saddle", "ωB97M-V_tunnelling_factor_at_the_highest_saddle": [4.5, 2.4, 1.8, 1.5]}, "run_times": ["search over shapes, conformers and spins, with the learned potential OrbMol-v2, 2 runs (36 to 37 atoms): 169 to 267 s each on 16 vCPUs (AMD EPYC).", "ωB97X-D3(BJ) relaxations and vibrations, and single points in four functionals, in PySCF, 2 runs (36 to 37 atoms): 4,979 to 11,019 s each on 16 vCPUs (AMD EPYC, Intel Xeon).", "search over shapes, conformers and spins, with the learned potential OrbMol-v2, 2 runs (4 to 5 atoms): 9 to 13 s each on 4 vCPUs (AMD EPYC, Intel Xeon).", "ωB97X-D3(BJ) relaxations and vibrations, and single points in four functionals, in PySCF, 2 runs (4 to 5 atoms): 15 to 17 s each on 4 vCPUs (AMD EPYC).", "search for a reaction's path, with the learned potential OrbMol-v2, 2 runs (41 atoms): 1,083 to 2,088 s each on 16 vCPUs (AMD EPYC, Intel Xeon).", "ωB97X-D3(BJ) saddle search and vibrations, and single points in four functionals, in PySCF (41 atoms): 7,962 s on 32 vCPUs (Intel Xeon).", "ωB97X-D3(BJ) relaxation of a complex, its vibrations, and single points in four functionals, in PySCF (41 atoms): 5,774 s on 32 vCPUs (AMD EPYC)."]}